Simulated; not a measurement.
{"property": "wetting of a surface by a metal: the energies of its first pseudomorphic layers", "metal": "V", "substrate": "bare TiC(100)", "series": ["Whole layers on bare TiC(100), by the metal", "Whole layers of V, by the substrate"], "slab": "The slab was cut from the bulk crystal, with 4 atomic layers. The lowest 2 are held at the bulk's places. Its cell has 8 atoms. ", "method": "Plane-wave PAW DFT, with a dipole correction, a 16×16 k-mesh shifted off Γ and 0.15 eV of Gaussian smearing, from which the energies are extrapolated to none. r²SCAN+rVV10 (cutoff 450 eV) chose the structures. PBEsol (420 eV), rev-vdW-DF2 (420 eV) and RPBE (420 eV) relaxed those again wherever they give a value, with no wider search. All are on r²SCAN+rVV10's lattice. In the DFT code each final energy had a search for lower electronic states with collinear spins, which doesn't try every magnetic order. There is no spin–orbit, zero-point or thermal term, and no vibrations were calculated. The free atom is in each method's lowest state, which needn't be the real atom's.", "search": "Each layer has one atom in the face's smallest cell. It was relaxed from several symmetric places on each of the lowest stacks so far. Each method then relaxed the best again from a shifted start with no symmetry, while the other places may be saddles. The face's smallest cell allows nothing with a longer period, such as a slightly denser or looser layer, a dislocation, a ripple, or an alloy or antiferromagnetic order within a layer, any of which could lie lower. The clean face is unreconstructed too, which favours wetting where the real one reconstructs.", "definitions": "A layer's energy is the best stack's with it less the best without it, for each atom, over the unstrained bulk metal. If the first is negative, a whole layer is lower than large islands on this bare surface, so the metal wets it in equilibrium. If it's positive, this pseudomorphic layer alone doesn't wet.", "known_errors": "This method missed our own mark against measurements. In r²SCAN+rVV10 the first layer's sign gave the observed growth in 29 of 35 pairs, and wrongly said 'wets' in 1 and 'does not wet' in 5, while guessing that metals alone are wetted gets 29. Most of the latter misses are cobalt's. Real growth needn't be in equilibrium, and no nitride or carbide was among those pairs. On twelve of their own faces, metals' layers, which should be zero, were within 0.04 eV of it (about 1% of their cohesive energies). The smallest cell can hold a layer that isn't stable. ", "doubts": ["Some of these results are doubtful; see the notes after them."], "layers'_energies_over_the_bulk_metal_eV": {"layer 1": {"r²SCAN+rVV10": 0.73, "PBEsol": 1.05, "rev-vdW-DF2": 0.99, "RPBE": 0.92}, "layer 2": {"r²SCAN+rVV10": -0.17, "PBEsol": -0.39, "rev-vdW-DF2": -0.38, "RPBE": -0.26}, "layer 3": {"r²SCAN+rVV10": -0.14, "PBEsol": -0.21, "rev-vdW-DF2": -0.21, "RPBE": -0.23}}, "agreement_on_the_sign": {"layer 1": "all 4 methods agree", "layer 2": "all 4 methods agree", "layer 3": "all 4 methods agree"}, "first_layer's_change_of_the_surface_energy_J_per_m2": {"r²SCAN+rVV10": 1.26, "PBEsol": 1.8, "rev-vdW-DF2": 1.69, "RPBE": 1.57}, "first_layer's_binding_against_free_atoms_eV": {"r²SCAN+rVV10": 4.18, "PBEsol": 4.93, "rev-vdW-DF2": 4.58, "RPBE": 3.92}, "free_atom's_unpaired_electrons": {"r²SCAN+rVV10": 5.0, "PBEsol": 5.0, "rev-vdW-DF2": 5.0, "RPBE": 5.0}, "bulk_metal_cohesive_energy_eV": {"r²SCAN+rVV10": 4.91, "PBEsol": 5.97, "rev-vdW-DF2": 5.56, "RPBE": 4.83}, "in_r²SCAN+rVV10": {"surface_cell_ang": [[2.542, -1.695], [1.695, 2.542]], "bulk_metal": "bcc, with a = 2.975 Å", "principal_strains_of_the_layers_percent": {"against its own bcc (100)": [2.7, 2.7]}, "clean_slab": {"work_function_eV": 4.52}, "with 1 layer": {"neighbours_beneath_from_the_first_layer_up": ["1 C at 2.01 Å, and straight above C at a depth of 2.01 Å"], "top_layer's_other_places_over_this_one_eV": {"1 C at 2.26 Å, 1 C at 2.30 Å and 2 Ti at 2.57 Å": 0.65, "1 Ti at 2.54 Å, and straight above Ti at a depth of 2.54 Å": 1.91}, "bader_charges_from_the_first_layer_up_e": [0.33], "Hirshfeld_moments_from_the_first_layer_up_muB": [2.47], "top_layer's_d_band_centre_within_-10_to_8_eV_of_the_Fermi_level_eV": 0.78, "work_function_eV": 3.65, "atoms_ang": ["Ti 0.000 0.000 2.000", "C 2.118 0.424 2.000", "C 0.000 0.000 4.160", "Ti 2.118 0.424 4.160", "Ti 0.000 0.000 6.299", "C 2.118 0.424 6.320", "Ti 2.118 0.424 8.394", "C 0.000 0.000 8.518", "V 0.000 0.000 10.530"]}, "with 2 layers": {"neighbours_beneath_from_the_first_layer_up": ["1 C at 1.97 Å, and straight above C at a depth of 1.97 Å", "4 V at 2.52 Å, and straight above Ti at a depth of 3.38 Å"], "bader_charges_from_the_first_layer_up_e": [0.36, -0.13], "Hirshfeld_moments_from_the_first_layer_up_muB": [0.12, 1.84], "top_layer's_d_band_centre_within_-10_to_8_eV_of_the_Fermi_level_eV": 0.92, "work_function_eV": 3.65, "atoms_ang": ["Ti 0.000 0.000 2.000", "C 2.118 0.424 2.000", "C 0.000 0.000 4.160", "Ti 2.118 0.424 4.160", "Ti 0.000 0.000 6.293", "C 2.118 0.424 6.325", "Ti 2.118 0.424 8.403", "C 0.000 0.000 8.519", "V 0.000 0.000 10.485", "V 2.118 0.424 11.785"]}, "with 3 layers": {"neighbours_beneath_from_the_first_layer_up": ["1 C at 1.97 Å, and straight above C at a depth of 1.97 Å", "4 V at 2.54 Å, and straight above Ti at a depth of 3.42 Å", "4 V at 2.55 Å and 1 V at 2.69 Å, and straight above V at a depth of 2.69 Å"], "bader_charges_from_the_first_layer_up_e": [0.42, -0.12, -0.04], "Hirshfeld_moments_from_the_first_layer_up_muB": [0.41, 0.56, -1.68], "top_layer's_d_band_centre_within_-10_to_8_eV_of_the_Fermi_level_eV": 0.87, "work_function_eV": 3.7, "atoms_ang": ["Ti 0.000 0.000 2.000", "C 2.118 0.424 2.000", "C 0.000 0.000 4.160", "Ti 2.118 0.424 4.160", "Ti 0.000 0.000 6.294", "C 2.118 0.424 6.325", "Ti 2.118 0.424 8.405", "C 0.000 0.000 8.515", "V 0.000 0.000 10.490", "V 2.118 0.424 11.830", "V 4.237 0.847 13.182"]}}, "notes_on_the_results": {"doubts": ["The program questioned the state or energy of the free atom in PBEsol (fractionally_occupied_shell) and the free atom in rev-vdW-DF2 (fractionally_occupied_shell)."]}, "run_times": ["r²SCAN+rVV10 relaxation of a clean slab (8 atoms): 42 s on 16 vCPUs (AMD EPYC).", "r²SCAN+rVV10 relaxation of whole layers, with the search for lower states, in the DFT code, 9 runs (9 to 11 atoms): 119 to 1,548 s each on 8 vCPUs (AMD EPYC, Intel Xeon).", "r²SCAN+rVV10 relaxation of whole layers from a shifted start, with no symmetry, in the DFT code, 7 runs (9 to 11 atoms): 107 to 522 s each on 8 vCPUs (AMD EPYC, Intel Xeon).", "PBEsol relaxation of a clean slab (8 atoms): 7 s on 16 vCPUs (AMD EPYC).", "PBEsol relaxation of whole layers, with the search for lower states, in the DFT code, 3 runs (9 to 11 atoms): 50 to 65 s each on 8 vCPUs (AMD EPYC).", "PBEsol relaxation of whole layers from a shifted start, with no symmetry, in the DFT code, 3 runs (9 to 11 atoms): 46 to 61 s each on 8 vCPUs (AMD EPYC).", "rev-vdW-DF2 relaxation of a clean slab (8 atoms): 9 s on 16 vCPUs (AMD EPYC).", "rev-vdW-DF2 relaxation of whole layers, with the search for lower states, in the DFT code, 3 runs (9 to 11 atoms): 58 to 87 s each on 8 vCPUs (AMD EPYC).", "rev-vdW-DF2 relaxation of whole layers from a shifted start, with no symmetry, in the DFT code, 3 runs (9 to 11 atoms): 61 to 78 s each on 8 vCPUs (AMD EPYC, Intel Xeon).", "RPBE relaxation of a clean slab (8 atoms): 9 s on 16 vCPUs (AMD EPYC).", "RPBE relaxation of whole layers, with the search for lower states, in the DFT code, 3 runs (9 to 11 atoms): 59 to 75 s each on 8 vCPUs (AMD EPYC).", "RPBE relaxation of whole layers from a shifted start, with no symmetry, in the DFT code, 3 runs (9 to 11 atoms): 43 to 50 s each on 8 vCPUs (AMD EPYC).", "r²SCAN+rVV10 single point of a clean slab, with the search for lower states, in the DFT code (8 atoms): 41 s on 16 vCPUs (AMD EPYC).", "r²SCAN+rVV10 states of a free atom in the DFT code (1 atoms): 68 s on 8 vCPUs (AMD EPYC).", "r²SCAN+rVV10 relaxation of a bulk metal in the DFT code (1 atoms): 10 s on 8 vCPUs (AMD EPYC).", "PBEsol single point of a clean slab, with the search for lower states, in the DFT code (8 atoms): 27 s on 16 vCPUs (AMD EPYC).", "PBEsol states of a free atom in the DFT code (1 atoms): 22 s on 8 vCPUs (AMD EPYC).", "PBEsol relaxation of a bulk metal in the DFT code (1 atoms): 11 s on 8 vCPUs (AMD EPYC).", "rev-vdW-DF2 single point of a clean slab, with the search for lower states, in the DFT code (8 atoms): 26 s on 16 vCPUs (AMD EPYC).", "rev-vdW-DF2 states of a free atom in the DFT code (1 atoms): 48 s on 8 vCPUs (AMD EPYC).", "rev-vdW-DF2 relaxation of a bulk metal in the DFT code (1 atoms): 11 s on 8 vCPUs (AMD EPYC).", "RPBE single point of a clean slab, with the search for lower states, in the DFT code (8 atoms): 24 s on 16 vCPUs (AMD EPYC).", "RPBE states of a free atom in the DFT code (1 atoms): 31 s on 8 vCPUs (AMD EPYC).", "RPBE relaxation of a bulk metal in the DFT code (1 atoms): 10 s on 8 vCPUs (AMD EPYC)."]}